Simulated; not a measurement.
{"material": "amorphous Si₆₆Ta₃₄ oxide", "family": "silicate, aluminate and oxynitride glasses", "design": {"Al": 0, "Mg": 0, "Sr": 0, "La": 0, "Y": 0, "Sc": 0, "Ta": 34, "Ti": 0, "nitrogen": 0}, "nominal_atomic_percent": {"Si": 20.82, "Ta": 10.73, "O": 68.45}, "method": "One small cell of this glass, which a learned potential quenched from the melt. r²SCAN in the DFT code relaxed the atoms without spin, in a cell whose volume the potential had set, and HSE06 was run on the result. A gap lies between a cell's highest filled and lowest empty levels at Γ, so tail and defect states count. The formation energy is from the elements' crystals and O₂ and N₂ molecules, with no correction. The quench is many orders of magnitude faster than any real melt's, and the glass has no hydrogen or pores, so a deposited film may be denser or lighter. This composition may crystallise or unmix when it is really melted.", "check_against_measurements": "None of these values has been checked against measurements.", "atoms_in_the_cell": {"O": 52, "Si": 16, "Ta": 8}, "shows_crystalline_order": false, "formation_energy_ev_per_atom": -2.93, "r2scan_gap_ev": 4.273, "hse06_gap_ev": 5.43, "relaxation": {"converged": true, "steps": 10, "energy_change_ev": -0.225, "largest_force_left_ev_per_angstrom": 0.058}, "structure_from_the_learned_potential": {"cubic_cell_side_angstrom": 10.604, "positions_angstrom": {"O": [[2.311, 4.321, 9.693], [1.753, 5.121, 2.497], [4.803, 0.421, 0.31], [1.402, 2.9, 1.131], [7.591, 7.155, 9.866], [3.162, 8.555, 6.616], [6.852, 6.597, 7.413], [6.316, 8.922, 2.724], [6.775, 3.416, 6.872], [8.573, 9.839, 1.861], [3.842, 7.982, 3.679], [4.182, 5.518, 3.275], [4.991, 0.947, 3.19], [5.104, 2.848, 1.379], [9.088, 4.573, 2.74], [7.562, 0.525, 6.297], [1.109, 8.496, 8.458], [9.973, 1.021, 6.191], [8.425, 9.258, 4.343], [1.385, 7.929, 2.73], [7.285, 5.396, 1.116], [3.037, 9.97, 2.281], [5.497, 3.364, 3.938], [0.485, 3.127, 3.605], [1.399, 8.923, 0.396], [6.836, 5.606, 3.713], [6.238, 4.859, 9.375], [8.633, 8.725, 7.27], [9.455, 3.651, 7.216], [5.144, 5.317, 5.681], [3.062, 2.795, 3.134], [7.196, 1.586, 0.286], [5.084, 2.202, 9.32], [2.265, 1.643, 9.603], [1.794, 6.53, 5.164], [8.449, 7.255, 2.6], [4.056, 5.289, 8.045], [7.562, 10.046, 9.295], [0.096, 3.003, 9.489], [1.561, 6.043, 7.702], [8.575, 2.862, 4.615], [9.25, 1.818, 2.333], [4.026, 0.386, 7.367], [0.213, 8.833, 5.859], [9.609, 0.614, 0.028], [8.459, 1.994, 8.711], [5.604, 8.923, 7.621], [3.371, 9.442, 9.421], [2.789, 6.911, 9.82], [4.924, 9.822, 5.179], [8.776, 4.696, 9.615], [0.467, 10.48, 2.235]], "Si": [[8.198, 0.817, 9.86], [7.938, 5.705, 2.55], [4.446, 9.568, 6.682], [7.938, 8.77, 2.862], [9.349, 3.434, 8.797], [7.468, 5.533, 10.141], [5.418, 4.971, 4.143], [5.619, 1.845, 0.226], [1.535, 3.004, 10.15], [4.637, 2.481, 2.909], [9.496, 3.099, 3.297], [1.708, 3.501, 2.604], [1.586, 9.336, 1.943], [9.658, 0.408, 1.647], [2.678, 5.617, 8.811], [2.155, 8.412, 9.693]], "Ta": [[3.814, 0.684, 9.242], [5.853, 5.015, 7.447], [7.217, 8.319, 8.396], [4.678, 9.66, 3.31], [2.551, 6.584, 3.485], [9.163, 9.949, 5.919], [8.306, 2.295, 6.368], [1.493, 7.732, 6.708]]}}, "structure_relaxed_by_dft": {"cubic_cell_side_angstrom": 10.604, "positions_angstrom": {"O": [[2.388, 4.35, 9.755], [1.629, 5.124, 2.603], [4.936, 0.369, 0.247], [1.182, 3.01, 1.1], [7.762, 7.104, 9.743], [3.19, 8.552, 6.638], [6.778, 6.65, 7.39], [6.328, 8.926, 2.719], [6.724, 3.401, 6.861], [8.606, 9.759, 1.77], [3.833, 7.981, 3.714], [4.095, 5.514, 3.265], [4.912, 0.927, 3.161], [5.087, 2.812, 1.347], [9.024, 4.517, 2.762], [7.591, 0.47, 6.417], [1.146, 8.545, 8.46], [9.961, 1.001, 6.062], [8.458, 9.345, 4.285], [1.366, 7.971, 2.781], [7.352, 5.424, 1.058], [3.058, 9.922, 2.249], [5.404, 3.351, 3.896], [0.408, 3.055, 3.608], [1.306, 8.948, 0.425], [6.75, 5.587, 3.636], [6.436, 4.805, 9.284], [8.677, 8.678, 7.294], [9.414, 3.65, 7.144], [5.143, 5.266, 5.664], [2.974, 2.782, 3.0], [7.249, 1.661, 0.247], [5.09, 2.205, 9.302], [2.361, 1.66, 9.78], [1.838, 6.529, 5.208], [8.444, 7.232, 2.649], [4.094, 5.443, 8.146], [7.615, 10.057, 9.331], [0.274, 2.95, 9.228], [1.568, 6.06, 7.757], [8.471, 2.809, 4.625], [9.15, 1.741, 2.389], [3.995, 0.392, 7.377], [0.214, 8.807, 5.904], [9.646, 0.671, 0.049], [8.536, 1.971, 8.664], [5.606, 8.981, 7.681], [3.353, 9.463, 9.522], [2.718, 6.947, 9.911], [4.952, 9.835, 5.201], [8.956, 4.626, 9.663], [0.467, 10.515, 2.278]], "Si": [[8.242, 0.845, 9.858], [7.915, 5.686, 2.542], [4.458, 9.59, 6.709], [7.947, 8.765, 2.846], [9.455, 3.407, 8.725], [7.63, 5.494, 10.088], [5.341, 4.956, 4.104], [5.655, 1.844, 0.194], [1.564, 3.034, 10.15], [4.558, 2.462, 2.856], [9.418, 3.041, 3.326], [1.592, 3.511, 2.594], [1.574, 9.358, 1.963], [9.654, 0.389, 1.656], [2.674, 5.676, 8.885], [2.12, 8.454, 9.748]], "Ta": [[3.846, 0.682, 9.262], [5.815, 5.07, 7.448], [7.261, 8.354, 8.388], [4.671, 9.63, 3.335], [2.493, 6.595, 3.505], [9.183, 9.962, 5.904], [8.205, 2.297, 6.397], [1.512, 7.741, 6.748]]}}, "run_times": ["a learned potential's quench at 7 K/ps in LAMMPS, 4 melts to a run, 4 runs (396 to 403 atoms): 4,685 to 5,192 s each on 4 vCPUs (AMD EPYC).", "a learned potential's quench of 6 small cells in LAMMPS (79 atoms): 220 s on 4 vCPUs (AMD EPYC).", "r²SCAN relaxation, 6 runs (76 to 83 atoms): 37 to 61 s each on 16 vCPUs (AMD EPYC, Intel Xeon).", "r²SCAN single point, 6 runs (76 to 83 atoms): 6 to 22 s each on 16 vCPUs (AMD EPYC, Intel Xeon).", "HSE06 single point, 6 runs (76 to 83 atoms): 14 to 31 s each on 16 vCPUs (AMD EPYC, Intel Xeon)."]}